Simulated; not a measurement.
{"formula": "Y2NiGa7", "space_group": "P4mm", "property": "orbital make-up of the electronic states", "method": {"name": "r²SCAN, with Löwdin's projections of the states", "program": "our DFT code", "known_error": "In our tests on 61 crystals, our DFT code and VASP agreed within 0.05 eV on a centre and 1 point on a share nine times in ten, but another choice of orbitals often changes a share by 10 to 60% of itself, and typically moves a centre by 0.1 eV, or by 0.3 for an early metal's d and 0.7 for a metal's p."}, "notes": ["Our DFT code projects the states on free atoms' orbitals, made orthogonal by Löwdin's method, and our own script averages over energy, so counts and shares are approximate.", "A shell's centre is the mean energy of the middle 80% of its filled states, over all its element's atoms, and its marks are the means around their 10% and 90% points. Its count includes its share of the bonds, so a formally empty shell has one too.", "Energies are from the Fermi level, and states are counted down to −12 eV, or −17 for Y 4d, Ga 4s and Ga 4p. A shell may have gaps between its marks, so its centre is a mean and needn't be a level. Weight in a distant band can pull a mark far out, and the centre too.", "Densities of states are of both spins, and are converged to about 5%, except beside narrow peaks and in dips. Those at the Fermi level are averaged over about 0.1 eV, so beside a steep edge they take in its tail.", "The rest of the states lies in shells that aren't named, such as most elements' outer s, or in no orbital, as between the atoms. Most metals' empty p shells aren't projected on, so their neighbours' counts and shares take in part of that weight.", "The d shell of Y is wide enough to take in part of the neighbours' states, so its weight in the filled states and at the Fermi level can be too high."], "structure": {"cell": {"a": 4.168, "c": 10.443}, "sites": [["Y", "1a", 0, 0, 0], ["Y", "1b", 0.5, 0.5, 0.4773], ["Ni", "1a", 0, 0, 0.3471], ["Ga", "1a", 0, 0, 0.5655], ["Ga", "1b", 0.5, 0.5, 0.0905], ["Ga", "1b", 0.5, 0.5, 0.8606], ["Ga", "2c", 0.5, 0, 0.2425], ["Ga", "2c", 0.5, 0, 0.7205]], "relaxed_in": "r²SCAN", "starting_structure": "a guess, made by putting other elements into another crystal's structure, and relaxing or resizing it with learned potentials"}, "values": {"filled_shells": {"Y 4d": {"electrons_per_atom": 2.1, "centre_eV": -2.75, "lower_mark_eV": -7.5, "upper_mark_eV": -0.6}, "Ni 3d": {"electrons_per_atom": 8.9, "centre_eV": -2.23, "lower_mark_eV": -3.4, "upper_mark_eV": -1.3}, "Ga 4s": {"electrons_per_atom": 1.0, "centre_eV": -7.05, "lower_mark_eV": -10.7, "upper_mark_eV": -2.5}, "Ga 4p": {"electrons_per_atom": 2.2, "centre_eV": -3.97, "lower_mark_eV": -8.9, "upper_mark_eV": -1.1}}, "states_at_the_fermi_level_per_eV_per_atom": 0.24, "mean_states_per_eV_per_atom_in_ranges_from_the_fermi_level": {"−1.5 to 0 eV": 0.37, "−0.3 to 0 eV": 0.23, "0 to 0.3 eV": 0.29, "0 to 1.5 eV": 0.42}, "shares_at_the_fermi_level_percent": {"Ga 4p": 45, "Y 4d": 26, "Ga 4s": 14, "Ni 3d": 11, "the rest": 4}, "states_at_the_fermi_level_per_eV_per_atom_of_its_element": {"Y 4d": 0.31, "Ni 3d": 0.25, "Ga 4s": 0.046, "Ga 4p": 0.15}}, "ground_state": {"method": "r²SCAN", "program": "our DFT code", "energy_above_hull_meV_per_atom": 47, "magnetic_order": "none"}, "notes_on_the_results": {"notes": ["Within 1.5 eV of the Fermi level the density of states, per eV and atom and averaged over about 0.1 eV, is highest (0.69) at the lower end of that range. Within 1.5 eV of the Fermi level it is lowest (0.19) at +0.35 eV."]}, "run_times": {"this_property": ["Our DFT code, r²SCAN single point with density of states (10 atoms, 324 k-points, 1,792-point k-mesh for the density of states): 29 s on 16 vCPUs (AMD EPYC)."]}}